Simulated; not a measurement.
{"formula": "CuScTe2", "space_group": "R3m", "property": "second-order optical susceptibility", "method": {"name": "r²SCAN perturbation theory to third order, for the electrons at low frequency with the ions held, on the structure from r²SCAN+rVV10", "program": "The DFT code, with our own scripts for the figures over directions", "known_error": "The error of these figures isn't known, since our tests against measurement counted no such run."}, "notes": ["The response has local fields but no excitons, and keeps r²SCAN's own gap, which is about 0.2 eV on its k-mesh, though a mesh can miss the band edges.", "Copper's filled 3d levels lie too high in r²SCAN, which often makes the gap far too narrow, so the electrons' response may be several times too large.", "The remaining notes are on the crystal's structure and ground state.", "r²SCAN+rVV10 puts Cu's and Ag's filled d levels too high, so such a compound's gap is typically 0.6 to 1.1 eV too narrow, and can close.", "With spin–orbit coupling a gap in r²SCAN+rVV10 is usually too narrow, so it needn't be nearer the real one than the gap without."], "caution": "Some of these results are doubtful; see the notes after them.", "structure": {"cell": {"a": 4.172, "c": 20.705}, "sites": [["Cu", "3a", 0, 0, 0], ["Sc", "3a", 0, 0, 0.135], ["Te", "3a", 0, 0, 0.3793], ["Te", "3a", 0, 0, 0.8772]], "relaxed_in": "r²SCAN+rVV10", "starting_structure": "a guess, made by putting other elements into another crystal's structure, and relaxing or resizing it with learned potentials"}, "values": {"powder_d_pm_per_V": null, "largest_d_with_pump_and_harmonic_polarised_alike_pm_per_V": null}, "ground_state": {"method": "r²SCAN+rVV10", "program": "dft", "energy_above_hull_meV_per_atom": 8, "magnetic_order": "none"}, "notes_on_the_results": {"notes": ["This run failed a check, so its figures are only in these notes, as calculated, and aren't given as values. In r²SCAN+rVV10 the gap is only 0.17 eV, under our limit of 0.3 eV, below which a response of third order may be far off.", "d = χ⁽²⁾/2 in pm/V, with x along a and z along c: d₃₁ = −59.0, d₃₃ = +43.9, d₂₂ = +37.4, and symmetry gives the rest.", "Kurtz and Perry's root mean square over orientations, as for a powder, is 61.0 pm/V. With the pump and its harmonic polarised alike, d reaches 86.1 pm/V, at θ = 63° from z and φ = 30° from x.", "The electrons' refractive index at low frequency is 3.654 for light polarised across c and 3.433 along it. Miller's ratio, the powder's d over the cube of the mean susceptibility of 11.8, is 0.037 pm/V. The run bounds its own numerical error at 0.06 pm/V in an entry of d.", "Spin–orbit coupling, which this response leaves out, closes the crystal's calculated gap, and if it closes the real one these values don't hold.", "The remaining notes are on the crystal's structure and ground state.", "Spin–orbit coupling takes the ground state's density of states at the Fermi level from 0.00 to 0.05 per eV per atom."]}, "run_times": {"this_property": ["r²SCAN DFPT Raman tensors and χ⁽²⁾ with their ground state (4 atoms, 6×6×6 k-mesh, 17×17×17 k-mesh for the density and further k-points of its own for the field's response): 5.8 min on 16 vCPUs (AMD EPYC)."]}}